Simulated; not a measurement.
{"series": "Adsorption of HF on hydroxylated Al₂O₃, beyond DFT", "what_changes": "its form and face", "about": "These values are gathered from the members' own records, and the series may have further members that aren't given here. A pair of members is compared in the methods that have both. The methods disagree on it if two put it in opposite orders, each by more than any stated margin, and it's otherwise too close to tell if one is within that margin. Signs are counted likewise. A percentage is null where the mean size is within the margin. Agreement between methods doesn't show that they're right.", "quantities": [{"quantity": "adsorption energy, in eV", "methods_and_checks": ["Plane-wave PAW DFT, with one adsorbate in a periodic slab's cell. A learned potential proposed the poses, r²SCAN+rVV10 relaxed the best, and the other functionals took its lowest structure, which they relaxed again on metals and left as it was elsewhere, so another form may be lower in them. Each value is for the lowest structure found in which the adsorbate stays whole, counted from the clean slab and the free adsorbate, and is negative for binding. A member that reacted in every start, or in effect in its lowest structure, is missing. Reactions weren't searched for and no barrier was calculated, so a member with no remark on a lower product may be only metastable too. Members can also differ in their cell, as each one's coverage shows, and unlike surfaces in their slab's thickness and in how fully they're ended. The methods beyond DFT are single points on r²SCAN+rVV10's structures. The RPA takes the whole slab and PBEsol's orbitals, and rSE adds renormalised single excitations. A CCSD(T)-corrected value is RPA+rSE's on the slab, or failing that r²SCAN+rVV10's, plus CCSD(T)'s difference from it on a capped cluster."], "members": [{"member": "hydroxylated α-Al₂O₃(0001), with 15.3 bridging OH per nm²", "note": "0.7 per nm²; hydrogen-bonded; in r²SCAN+rVV10 its class is unchecked against measurements; in RPA+rSE its class is unchecked against measurements", "RPA+rSE": -0.86, "RPA": -0.72, "r²SCAN+rVV10": -0.95, "rev-vdW-DF2": -0.9, "RPBE-D3": -0.84, "HSE06-D3": -0.89, "ωB97M-V": -0.84}, {"member": "amorphous Al₂O₃ with 7.2 OH per nm²", "note": "0.9 per nm²; hydrogen-bonded; counted from a metastable form of the clean slab; the search also met a lower product of a reaction, at -1.10 eV in r²SCAN+rVV10; in r²SCAN+rVV10 its class is unchecked against measurements; in RPA+rSE its class is unchecked against measurements", "RPA+rSE": -0.86, "RPA": -0.7, "r²SCAN+rVV10": -0.94, "rev-vdW-DF2": -0.89, "RPBE-D3": -0.82, "HSE06-D3": -0.86, "ωB97M-V": -0.8}], "agreement": {"margin": 0.05, "all methods": {"on_each_member's_sign": {"agree": 2, "disagree": 0}, "on_each_pair's_order": {"agree": 0, "disagree": 0, "too_close_to_tell": 1}}, "RPA against RPA+rSE": {"on_each_member's_sign": {"agree": 2, "disagree": 0}, "on_each_pair's_order": {"agree": 0, "disagree": 0, "too_close_to_tell": 1}, "mean_difference": 0.15, "mean_absolute_difference_as_percent_of_the_mean_size": 17.4, "mean_absolute_difference_in_changes_between_members_as_percent_of_their_mean_size": null}, "r²SCAN+rVV10 against RPA+rSE": {"on_each_member's_sign": {"agree": 2, "disagree": 0}, "on_each_pair's_order": {"agree": 0, "disagree": 0, "too_close_to_tell": 1}, "mean_difference": -0.085, "mean_absolute_difference_as_percent_of_the_mean_size": 9.9, "mean_absolute_difference_in_changes_between_members_as_percent_of_their_mean_size": null}, "rev-vdW-DF2 against RPA+rSE": {"on_each_member's_sign": {"agree": 2, "disagree": 0}, "on_each_pair's_order": {"agree": 0, "disagree": 0, "too_close_to_tell": 1}, "mean_difference": -0.035, "mean_absolute_difference_as_percent_of_the_mean_size": 4.1, "mean_absolute_difference_in_changes_between_members_as_percent_of_their_mean_size": null}, "RPBE-D3 against RPA+rSE": {"on_each_member's_sign": {"agree": 2, "disagree": 0}, "on_each_pair's_order": {"agree": 0, "disagree": 0, "too_close_to_tell": 1}, "mean_difference": 0.03, "mean_absolute_difference_as_percent_of_the_mean_size": 3.5, "mean_absolute_difference_in_changes_between_members_as_percent_of_their_mean_size": null}, "HSE06-D3 against RPA+rSE": {"on_each_member's_sign": {"agree": 2, "disagree": 0}, "on_each_pair's_order": {"agree": 0, "disagree": 0, "too_close_to_tell": 1}, "mean_difference": -0.015, "mean_absolute_difference_as_percent_of_the_mean_size": 1.7, "mean_absolute_difference_in_changes_between_members_as_percent_of_their_mean_size": null}, "ωB97M-V against RPA+rSE": {"on_each_member's_sign": {"agree": 2, "disagree": 0}, "on_each_pair's_order": {"agree": 0, "disagree": 0, "too_close_to_tell": 1}, "mean_difference": 0.04, "mean_absolute_difference_as_percent_of_the_mean_size": 4.7, "mean_absolute_difference_in_changes_between_members_as_percent_of_their_mean_size": null}}}]}